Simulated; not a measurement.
{"series": "Thermal ALD from Ru(chd)(CO)3 and Al(CH3)3", "what_changes": "the film or its face", "about": "These values are gathered from the members' own records, and the series may have further members that aren't given here. A pair of members is compared in the methods that have both. The methods disagree on it if two put it in opposite orders, each by more than any stated margin, and it's otherwise too close to tell if one is within that margin. Signs are counted likewise. A percentage is null where the mean size is within the margin. Agreement between methods doesn't show that they're right.", "quantities": [{"quantity": "the lowest temperature at which the precursor by itself goes on depositing its metal, or a carbide, nitride, oxide or phosphide of it, in K", "methods_and_checks": ["Our own mean-field simulations of thermal ALD on one face of the film, every 25 °C from 50 to 650 °C, with rate constants from plane-wave DFT: rev-vdW-DF2's structures and vibrations, and each functional's single points. Doses are 10 Pa of the precursor for 2 s and 100 Pa of each co-reactant for 10 s. optB88-vdW is close kin to rev-vdW-DF2, and RPBE has no dispersion, which can give a molecule a false barrier to landing. The model has only the film's own surface and buries free carbon only where a quantity says so, so it can miss the decomposition that ends a real window. It assumes that by-products never return, so that an uphill cycle can run, that a dose of Si or B limits itself, and that just one layer of a compound film can react in a cycle, and mixes freely. It also assumes that H and a co-reactant's own species don't crowd the precursor's, though in DFT's layers they do. Many windows rest on that, so a note gives rev-vdW-DF2's value with shared crowding where it differs. Each cycle has its own list of steps, whose choice can change a carbon-bearing precursor's growth hundreds of times, and decide whether there is any. A full layer can jam, since a step's products need their whole size in it, which can give a false lack of growth. Growth can be very sensitive to those sizes: making one residue 7% smaller cut one cycle's a hundredfold, and giving fragments that differ only in H their own sizes, in place of one, moved some onsets by over 200 K, in several functionals alike. Growth counts as the film's where it's near its composition, the precursor doesn't go on depositing with its residues, and no one foreign solid stays favoured, with over one atom a nm² of its foreign elements on the face, through all the doses (in unlimited growth, the precursor's) of the last cycle, or of most of the last ones where they swing. One usually is after some dose, so a real film may be impure. Growth doesn't count as self-limited where a longer dose of the precursor, or of a co-reactant with Al or Zn, was found to raise the deposit steeply, to several layers. All four functionals put every checked deposition from a halide, a carbonyl or RuO4 too far uphill, by about half of its enthalpy's mean size, so a lack of growth, or etching, may be false even where they agree. This model missed our pass mark against published processes (70% of each outcome right, and temperatures within 50 K, better than guessing their median and 75% in order). So did an earlier version, whose cases guided its changes. It ran at its own doses, on flat faces, and is fitted to no case, but wasn't built blind to any. Growth counted, self-limited or not, at any temperature that the paper tried, unless one foreign solid stayed favoured. The figures are rev-vdW-DF2's. Its new cases are too few for a pass. Of 6 processes that grew the metal, it grew it in 3, but all of those are just old cases with one more dose. In 6 that grew an oxide or a nitride, it grew no metal, but nothing else either. For 7 precursors, its temperatures of decomposition were a mean 219 K from the published ones (42% of the absolute temperature; +162 K with its sign), or 120 K (23%; +40 K) if their carbon can become graphite, against 85 K for guessing their median. Many of the published ones are only upper bounds, and one is disputed. On the old cases, which are no test of the changes, it grew the metal in 19 of the 24 that did (RPBE in 4, and rev-vdW-DF2 in 2 if every adsorbate crowds every other), and wrongly in 3 of the 11 that didn't. It was off by 78 K (16%; +58 K) in 18 lowest reported temperatures of growth, against 47 K for guessing, and by 267 K (50%; +255 K) in 8 of decomposition, or 126 K (24%; +37 K) with graphite, against 86 K. Temperatures outside 50 to 650 °C count as those ends, and without graphite 9 of the 15 precursors didn't decompose below 650 °C. Most of the processes that grew the metal burn the ligands of Ru, Rh or Ir, and none confirms the model's growth from a chloride, or of a silicide or an aluminide. The model also missed our pass mark on published processes for Co, Cu, Ni, Pt, W and four nitrides, with no silicide or aluminide among them. They were listed beforehand, but the model was then changed after runs on closely related cycles, and a few weren't calculated. In rev-vdW-DF2 it grew the metal in 13 of 15 that did (7 if every adsorbate crowds every other, and 4 in RPBE), though two of those were only a Cu precursor's own decomposition. The count stayed at 13 until more of nitrogen's steps were added, which made it 14, but that came after these results had been seen, so the gain is no test. It grew the metal in just 2 of 12 more that had been set aside as poorer tests. It grew a conducting nitride in 2 of 10 that did, and only from 450 °C. Of 28 that gave an oxide, another nitride or nothing, it wrongly grew the conductor in 11 (4 with that crowding), and nothing in 14. With O₂ or O₃ as the only co-reactant, all 12 processes of Co, Cu, Ni and W really gave oxides, but it gave the metal in 7. It was off by a mean 122 K (23% of the absolute temperature; +89 K with its sign) in 11 lowest reported temperatures of growth, most of all on the nitrides, against 79 K for guessing their median. In 11 temperatures of decomposition, many only bounds and none on Cu or Ni, it was off by 264 K (51%; +264 K), or 135 K (26%; +84 K) with graphite, against 66 K. Those figures count as 650 °C the 2 that didn't grow below that, and the 7 that didn't decompose (1 with graphite)."], "members": [{"member": "RuAl(100)", "note": "No temperature can be given in RPBE. Any metal from the precursor by itself grows at this compound face's rates, though it would soon cover the face, so such growth may be false. The precursor's carbon has no sink in the model's main runs, so any that stays shuts the face, and limits the growth by assumption. A lack of deposition by the precursor alone, or a window's upper end, is therefore no sign that it's stable. In the other limit, if its carbon can also become graphite with no barrier, which may be too easy, the precursor alone first goes on depositing at 425 °C in rev-vdW-DF2. Only bare C atoms and chains become graphite, so any other fragments can jam the face, and delay that by over 100 K.", "rev-vdW-DF2": 698.0, "r²SCAN+rVV10": 773.0, "optB88-vdW": 698.0}, {"member": "RuAl(110)", "note": "Any metal from the precursor by itself grows at this compound face's rates, though it would soon cover the face, so such growth may be false. The precursor's carbon has no sink in the model's main runs, so any that stays shuts the face, and limits the growth by assumption. A lack of deposition by the precursor alone, or a window's upper end, is therefore no sign that it's stable. In the other limit, if its carbon can also become graphite with no barrier, which may be too easy, the precursor alone first goes on depositing at 175 °C in rev-vdW-DF2. Only bare C atoms and chains become graphite, so any other fragments can jam the face, and delay that by over 100 K.", "rev-vdW-DF2": 473.0, "r²SCAN+rVV10": 498.0, "optB88-vdW": 423.0, "RPBE": 448.0}], "agreement": {"margin": 25.0, "all methods but RPBE": {"on_each_member's_sign": {"agree": 2, "disagree": 0}, "on_each_pair's_order": {"agree": 1, "disagree": 0}}, "all methods": {"on_each_member's_sign": {"agree": 2, "disagree": 0}, "on_each_pair's_order": {"agree": 1, "disagree": 0}}, "r²SCAN+rVV10 against rev-vdW-DF2": {"on_each_member's_sign": {"agree": 2, "disagree": 0}, "on_each_pair's_order": {"agree": 1, "disagree": 0}, "mean_difference": 50.0, "mean_absolute_difference_as_percent_of_the_mean_size": 8.5, "mean_absolute_difference_in_changes_between_members_as_percent_of_their_mean_size": 22.2}, "optB88-vdW against rev-vdW-DF2": {"on_each_member's_sign": {"agree": 2, "disagree": 0}, "on_each_pair's_order": {"agree": 1, "disagree": 0}, "mean_difference": -25.0, "mean_absolute_difference_as_percent_of_the_mean_size": 4.3, "mean_absolute_difference_in_changes_between_members_as_percent_of_their_mean_size": 22.2}}}, {"quantity": "the lowest temperature at which the precursor by itself goes on depositing if its carbon can also become graphite with no barrier, in K", "methods_and_checks": ["Our own mean-field simulations of thermal ALD on one face of the film, every 25 °C from 50 to 650 °C, with rate constants from plane-wave DFT: rev-vdW-DF2's structures and vibrations, and each functional's single points. Doses are 10 Pa of the precursor for 2 s and 100 Pa of each co-reactant for 10 s. optB88-vdW is close kin to rev-vdW-DF2, and RPBE has no dispersion, which can give a molecule a false barrier to landing. The model has only the film's own surface and buries free carbon only where a quantity says so, so it can miss the decomposition that ends a real window. It assumes that by-products never return, so that an uphill cycle can run, that a dose of Si or B limits itself, and that just one layer of a compound film can react in a cycle, and mixes freely. It also assumes that H and a co-reactant's own species don't crowd the precursor's, though in DFT's layers they do. Many windows rest on that, so a note gives rev-vdW-DF2's value with shared crowding where it differs. Each cycle has its own list of steps, whose choice can change a carbon-bearing precursor's growth hundreds of times, and decide whether there is any. A full layer can jam, since a step's products need their whole size in it, which can give a false lack of growth. Growth can be very sensitive to those sizes: making one residue 7% smaller cut one cycle's a hundredfold, and giving fragments that differ only in H their own sizes, in place of one, moved some onsets by over 200 K, in several functionals alike. Growth counts as the film's where it's near its composition, the precursor doesn't go on depositing with its residues, and no one foreign solid stays favoured, with over one atom a nm² of its foreign elements on the face, through all the doses (in unlimited growth, the precursor's) of the last cycle, or of most of the last ones where they swing. One usually is after some dose, so a real film may be impure. Growth doesn't count as self-limited where a longer dose of the precursor, or of a co-reactant with Al or Zn, was found to raise the deposit steeply, to several layers. All four functionals put every checked deposition from a halide, a carbonyl or RuO4 too far uphill, by about half of its enthalpy's mean size, so a lack of growth, or etching, may be false even where they agree. This model missed our pass mark against published processes (70% of each outcome right, and temperatures within 50 K, better than guessing their median and 75% in order). So did an earlier version, whose cases guided its changes. It ran at its own doses, on flat faces, and is fitted to no case, but wasn't built blind to any. Growth counted, self-limited or not, at any temperature that the paper tried, unless one foreign solid stayed favoured. The figures are rev-vdW-DF2's. Its new cases are too few for a pass. Of 6 processes that grew the metal, it grew it in 3, but all of those are just old cases with one more dose. In 6 that grew an oxide or a nitride, it grew no metal, but nothing else either. For 7 precursors, its temperatures of decomposition were a mean 219 K from the published ones (42% of the absolute temperature; +162 K with its sign), or 120 K (23%; +40 K) if their carbon can become graphite, against 85 K for guessing their median. Many of the published ones are only upper bounds, and one is disputed. On the old cases, which are no test of the changes, it grew the metal in 19 of the 24 that did (RPBE in 4, and rev-vdW-DF2 in 2 if every adsorbate crowds every other), and wrongly in 3 of the 11 that didn't. It was off by 78 K (16%; +58 K) in 18 lowest reported temperatures of growth, against 47 K for guessing, and by 267 K (50%; +255 K) in 8 of decomposition, or 126 K (24%; +37 K) with graphite, against 86 K. Temperatures outside 50 to 650 °C count as those ends, and without graphite 9 of the 15 precursors didn't decompose below 650 °C. Most of the processes that grew the metal burn the ligands of Ru, Rh or Ir, and none confirms the model's growth from a chloride, or of a silicide or an aluminide. The model also missed our pass mark on published processes for Co, Cu, Ni, Pt, W and four nitrides, with no silicide or aluminide among them. They were listed beforehand, but the model was then changed after runs on closely related cycles, and a few weren't calculated. In rev-vdW-DF2 it grew the metal in 13 of 15 that did (7 if every adsorbate crowds every other, and 4 in RPBE), though two of those were only a Cu precursor's own decomposition. The count stayed at 13 until more of nitrogen's steps were added, which made it 14, but that came after these results had been seen, so the gain is no test. It grew the metal in just 2 of 12 more that had been set aside as poorer tests. It grew a conducting nitride in 2 of 10 that did, and only from 450 °C. Of 28 that gave an oxide, another nitride or nothing, it wrongly grew the conductor in 11 (4 with that crowding), and nothing in 14. With O₂ or O₃ as the only co-reactant, all 12 processes of Co, Cu, Ni and W really gave oxides, but it gave the metal in 7. It was off by a mean 122 K (23% of the absolute temperature; +89 K with its sign) in 11 lowest reported temperatures of growth, most of all on the nitrides, against 79 K for guessing their median. In 11 temperatures of decomposition, many only bounds and none on Cu or Ni, it was off by 264 K (51%; +264 K), or 135 K (26%; +84 K) with graphite, against 66 K. Those figures count as 650 °C the 2 that didn't grow below that, and the 7 that didn't decompose (1 with graphite)."], "members": [{"member": "RuAl(100)", "note": "No temperature can be given in RPBE. Any metal from the precursor by itself grows at this compound face's rates, though it would soon cover the face, so such growth may be false. The precursor's carbon has no sink in the model's main runs, so any that stays shuts the face, and limits the growth by assumption. A lack of deposition by the precursor alone, or a window's upper end, is therefore no sign that it's stable. In the other limit, if its carbon can also become graphite with no barrier, which may be too easy, the precursor alone first goes on depositing at 425 °C in rev-vdW-DF2. Only bare C atoms and chains become graphite, so any other fragments can jam the face, and delay that by over 100 K.", "rev-vdW-DF2": 698.0, "r²SCAN+rVV10": 773.0, "optB88-vdW": 698.0}, {"member": "RuAl(110)", "note": "Any metal from the precursor by itself grows at this compound face's rates, though it would soon cover the face, so such growth may be false. The precursor's carbon has no sink in the model's main runs, so any that stays shuts the face, and limits the growth by assumption. A lack of deposition by the precursor alone, or a window's upper end, is therefore no sign that it's stable. In the other limit, if its carbon can also become graphite with no barrier, which may be too easy, the precursor alone first goes on depositing at 175 °C in rev-vdW-DF2. Only bare C atoms and chains become graphite, so any other fragments can jam the face, and delay that by over 100 K.", "rev-vdW-DF2": 448.0, "r²SCAN+rVV10": 473.0, "optB88-vdW": 423.0, "RPBE": 448.0}], "agreement": {"margin": 25.0, "all methods but RPBE": {"on_each_member's_sign": {"agree": 2, "disagree": 0}, "on_each_pair's_order": {"agree": 1, "disagree": 0}}, "all methods": {"on_each_member's_sign": {"agree": 2, "disagree": 0}, "on_each_pair's_order": {"agree": 1, "disagree": 0}}, "r²SCAN+rVV10 against rev-vdW-DF2": {"on_each_member's_sign": {"agree": 2, "disagree": 0}, "on_each_pair's_order": {"agree": 1, "disagree": 0}, "mean_difference": 50.0, "mean_absolute_difference_as_percent_of_the_mean_size": 8.7, "mean_absolute_difference_in_changes_between_members_as_percent_of_their_mean_size": 20.0}, "optB88-vdW against rev-vdW-DF2": {"on_each_member's_sign": {"agree": 2, "disagree": 0}, "on_each_pair's_order": {"agree": 1, "disagree": 0}, "mean_difference": -12.5, "mean_absolute_difference_as_percent_of_the_mean_size": 2.2, "mean_absolute_difference_in_changes_between_members_as_percent_of_their_mean_size": 10.0}}}, {"quantity": "the width of the film's window of self-limited growth up to 400 °C, in K (25 for each temperature in it)", "methods_and_checks": ["Our own mean-field simulations of thermal ALD on one face of the film, every 25 °C from 50 to 650 °C, with rate constants from plane-wave DFT: rev-vdW-DF2's structures and vibrations, and each functional's single points. Doses are 10 Pa of the precursor for 2 s and 100 Pa of each co-reactant for 10 s. optB88-vdW is close kin to rev-vdW-DF2, and RPBE has no dispersion, which can give a molecule a false barrier to landing. The model has only the film's own surface and buries free carbon only where a quantity says so, so it can miss the decomposition that ends a real window. It assumes that by-products never return, so that an uphill cycle can run, that a dose of Si or B limits itself, and that just one layer of a compound film can react in a cycle, and mixes freely. It also assumes that H and a co-reactant's own species don't crowd the precursor's, though in DFT's layers they do. Many windows rest on that, so a note gives rev-vdW-DF2's value with shared crowding where it differs. Each cycle has its own list of steps, whose choice can change a carbon-bearing precursor's growth hundreds of times, and decide whether there is any. A full layer can jam, since a step's products need their whole size in it, which can give a false lack of growth. Growth can be very sensitive to those sizes: making one residue 7% smaller cut one cycle's a hundredfold, and giving fragments that differ only in H their own sizes, in place of one, moved some onsets by over 200 K, in several functionals alike. Growth counts as the film's where it's near its composition, the precursor doesn't go on depositing with its residues, and no one foreign solid stays favoured, with over one atom a nm² of its foreign elements on the face, through all the doses (in unlimited growth, the precursor's) of the last cycle, or of most of the last ones where they swing. One usually is after some dose, so a real film may be impure. Growth doesn't count as self-limited where a longer dose of the precursor, or of a co-reactant with Al or Zn, was found to raise the deposit steeply, to several layers. All four functionals put every checked deposition from a halide, a carbonyl or RuO4 too far uphill, by about half of its enthalpy's mean size, so a lack of growth, or etching, may be false even where they agree. This model missed our pass mark against published processes (70% of each outcome right, and temperatures within 50 K, better than guessing their median and 75% in order). So did an earlier version, whose cases guided its changes. It ran at its own doses, on flat faces, and is fitted to no case, but wasn't built blind to any. Growth counted, self-limited or not, at any temperature that the paper tried, unless one foreign solid stayed favoured. The figures are rev-vdW-DF2's. Its new cases are too few for a pass. Of 6 processes that grew the metal, it grew it in 3, but all of those are just old cases with one more dose. In 6 that grew an oxide or a nitride, it grew no metal, but nothing else either. For 7 precursors, its temperatures of decomposition were a mean 219 K from the published ones (42% of the absolute temperature; +162 K with its sign), or 120 K (23%; +40 K) if their carbon can become graphite, against 85 K for guessing their median. Many of the published ones are only upper bounds, and one is disputed. On the old cases, which are no test of the changes, it grew the metal in 19 of the 24 that did (RPBE in 4, and rev-vdW-DF2 in 2 if every adsorbate crowds every other), and wrongly in 3 of the 11 that didn't. It was off by 78 K (16%; +58 K) in 18 lowest reported temperatures of growth, against 47 K for guessing, and by 267 K (50%; +255 K) in 8 of decomposition, or 126 K (24%; +37 K) with graphite, against 86 K. Temperatures outside 50 to 650 °C count as those ends, and without graphite 9 of the 15 precursors didn't decompose below 650 °C. Most of the processes that grew the metal burn the ligands of Ru, Rh or Ir, and none confirms the model's growth from a chloride, or of a silicide or an aluminide. The model also missed our pass mark on published processes for Co, Cu, Ni, Pt, W and four nitrides, with no silicide or aluminide among them. They were listed beforehand, but the model was then changed after runs on closely related cycles, and a few weren't calculated. In rev-vdW-DF2 it grew the metal in 13 of 15 that did (7 if every adsorbate crowds every other, and 4 in RPBE), though two of those were only a Cu precursor's own decomposition. The count stayed at 13 until more of nitrogen's steps were added, which made it 14, but that came after these results had been seen, so the gain is no test. It grew the metal in just 2 of 12 more that had been set aside as poorer tests. It grew a conducting nitride in 2 of 10 that did, and only from 450 °C. Of 28 that gave an oxide, another nitride or nothing, it wrongly grew the conductor in 11 (4 with that crowding), and nothing in 14. With O₂ or O₃ as the only co-reactant, all 12 processes of Co, Cu, Ni and W really gave oxides, but it gave the metal in 7. It was off by a mean 122 K (23% of the absolute temperature; +89 K with its sign) in 11 lowest reported temperatures of growth, most of all on the nitrides, against 79 K for guessing their median. In 11 temperatures of decomposition, many only bounds and none on Cu or Ni, it was off by 264 K (51%; +264 K), or 135 K (26%; +84 K) with graphite, against 66 K. Those figures count as 650 °C the 2 that didn't grow below that, and the 7 that didn't decompose (1 with graphite)."], "members": [{"member": "RuAl(100)", "note": "Any metal from the precursor by itself grows at this compound face's rates, though it would soon cover the face, so such growth may be false. The precursor's carbon has no sink in the model's main runs, so any that stays shuts the face, and limits the growth by assumption. A lack of deposition by the precursor alone, or a window's upper end, is therefore no sign that it's stable. In the other limit, if its carbon can also become graphite with no barrier, which may be too easy, the precursor alone first goes on depositing at 425 °C in rev-vdW-DF2. Only bare C atoms and chains become graphite, so any other fragments can jam the face, and delay that by over 100 K.", "rev-vdW-DF2": 0.0, "r²SCAN+rVV10": 0.0, "optB88-vdW": 0.0, "RPBE": 0.0}, {"member": "RuAl(110)", "note": "Any metal from the precursor by itself grows at this compound face's rates, though it would soon cover the face, so such growth may be false. The precursor's carbon has no sink in the model's main runs, so any that stays shuts the face, and limits the growth by assumption. A lack of deposition by the precursor alone, or a window's upper end, is therefore no sign that it's stable. In the other limit, if its carbon can also become graphite with no barrier, which may be too easy, the precursor alone first goes on depositing at 175 °C in rev-vdW-DF2. Only bare C atoms and chains become graphite, so any other fragments can jam the face, and delay that by over 100 K.", "rev-vdW-DF2": 0.0, "r²SCAN+rVV10": 0.0, "optB88-vdW": 0.0, "RPBE": 0.0}], "agreement": {"margin": 25.0, "all methods but RPBE": {"on_each_member's_sign": {"agree": 0, "disagree": 0, "too_close_to_tell": 2}, "on_each_pair's_order": {"agree": 0, "disagree": 0, "too_close_to_tell": 1}}, "all methods": {"on_each_member's_sign": {"agree": 0, "disagree": 0, "too_close_to_tell": 2}, "on_each_pair's_order": {"agree": 0, "disagree": 0, "too_close_to_tell": 1}}, "r²SCAN+rVV10 against rev-vdW-DF2": {"on_each_member's_sign": {"agree": 0, "disagree": 0, "too_close_to_tell": 2}, "on_each_pair's_order": {"agree": 0, "disagree": 0, "too_close_to_tell": 1}, "mean_difference": 0.0, "mean_absolute_difference_as_percent_of_the_mean_size": null, "mean_absolute_difference_in_changes_between_members_as_percent_of_their_mean_size": null}, "optB88-vdW against rev-vdW-DF2": {"on_each_member's_sign": {"agree": 0, "disagree": 0, "too_close_to_tell": 2}, "on_each_pair's_order": {"agree": 0, "disagree": 0, "too_close_to_tell": 1}, "mean_difference": 0.0, "mean_absolute_difference_as_percent_of_the_mean_size": null, "mean_absolute_difference_in_changes_between_members_as_percent_of_their_mean_size": null}, "RPBE against rev-vdW-DF2": {"on_each_member's_sign": {"agree": 0, "disagree": 0, "too_close_to_tell": 2}, "on_each_pair's_order": {"agree": 0, "disagree": 0, "too_close_to_tell": 1}, "mean_difference": 0.0, "mean_absolute_difference_as_percent_of_the_mean_size": null, "mean_absolute_difference_in_changes_between_members_as_percent_of_their_mean_size": null}}}]}